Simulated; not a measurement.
{"film": "amorphous InGaZnO₄", "defect": "an oxygen vacancy", "series": "Oxygen vacancies in amorphous InGaZnO₄, from site to site", "method": "Plane-wave PAW DFT in our DFT code, at the one k-point (¼, ¼, ¼) and at the film's own fixed lattice. r²SCAN found the structures, with the middle of a smooth cutoff at 330 eV in the searches and then at 540 eV. HSE06, DD-PBE0 and HISS are single points at those structures, at 510 eV. DD-PBE0 has 1/ε∞ = 0.276 of exact exchange, by the film's calculated ε∞, and HISS is a double range-separated hybrid. An even number of electrons was relaxed without spin, and then tested for a lower magnetic state in r²SCAN, but in the hybrids only at saddles with a narrow gap. \"HSE06, relaxed\" is no single point, but has each structure converged again in HSE06. At each charge DFT relaxed starting structures about the site, and for a full shell that stayed there a learned potential proposed more. The lowest form at the site was taken, which needn't be the lowest in the cell. Where hops were searched, it then settled, step by step, into any lower minimum that it reaches with its electrons kept, either over less than 0.2 eV or, if that minimum is no hop away, by a way no higher than its lowest hop. Values are for the settled form unless they say otherwise. A vacancy lies at that O site of the perfect film which is left over when all O are matched to those by the least movement, so it can move while trapped electrons stay on some of the same metals. An ionised one often settles at another site, and its main level then includes that move. Annealing, which wasn't done, would let an ionised one find lower sites and the glass close up further about it, and so raise its levels. A hop moves an O or H by over 1.5 Å to another site, or changes what an H is bonded to. It keeps any trapped electrons at every minimum and saddle on its way, and in r²SCAN has a barrier back of at least 0.15 eV. Its barrier is r²SCAN's highest saddle over the start, with no zero-point energy or correction for images. Where it has several, those within 0.1 eV of that one were tested too, and some lower ones, as where its prefactor is large. Its rate adds the waiting time over any of them that lengthens the wait by a quarter or more in some method. An untested one may still be the slowest. A rate is along that one way, and counts no time in any minimum but the start. A hop's end may fall further. A single hop may be undone, so these aren't the activation energies of diffusion. Climbing-image nudged elastic bands (NEBs) ran towards the likeliest neighbouring minima. A saddle was sought at each hump, and any that converged was relaxed down both sides, until saddles, or NEBs with no hump, joined the two ends, or a few rounds had run. The lowest hops found are given, with each sort of end in turn. Rates are from harmonic transition-state theory with quantum modes and no thermal expansion, times Skodje and Truhlar's tunnelling factor for a parabolic barrier. A prefactor is one saddle's rate divided by exp(−barrier/kT), so it includes the zero-point energy, which the barrier leaves out. Every method's rate has r²SCAN's prefactor, in which any other mode within 15 cm⁻¹ of zero counts as 15. The modes are the whole cell's, at the lower cutoff. Structures and charges are r²SCAN's. In, Ga and Zn count as bonded to O within 2.65, 2.35 and 2.5 Å, and to H within 2.45, 2.2 and 2.25. A bond to O is broken or made if it passes that by 0.15 Å on both sides. Coordinates are in Å from the O, the vacant site, the H or the middle of two H.", "film's_making": "The film is modelled by 8 cubic, periodic and stoichiometric cells of 168 atoms, with no surface and no hydrogen of their own. A learned potential cooled each from a melt, at 10 K/ps from 1,900 to 700 K, at no pressure. r²SCAN relaxed the cells to zero pressure, though a cube keeps a shear stress of about 1 GPa, and aged them: it put a vacancy (neutral, and +2) or a proton at each O, or a hydride beside each metal atom, relaxed, undid that and relaxed again, and kept any form that was over 0.04 eV lower with no O–O or metal–metal bond. A wider search can still find lower ones. A sputtered or ALD film isn't made so, and its structure may differ.", "known_errors": "At 34 sites r²SCAN's search was repeated with twice the effort and another seed. Of their 50 lowest barriers, 37 stayed within 0.05 eV. The rest moved by a median of 24%, and three several-fold, mostly as the defect began in another form. At the full cutoff and with opposite finite differences, 12 hops' r²SCAN prefactors moved by 0.08 of a decade (root mean square; 20%), but the harmonic approximation itself wasn't tested. Converged again in cells eight times as large, in r²SCAN at the lower cutoff, 61 barriers moved by 0.10 eV (root mean square; 12% of their mean), and most where the defect rearranges the film widely. Nine more had saddles whose filled level lay over r²SCAN's conduction edge or within 0.3 eV of it, and at least four of those ionised. Even with their electrons kept at the defect, the nine fell by 25% on average (17% in HSE06 at those structures), and two by over 75%. At the same structures, 31 r²SCAN barriers differed in VASP by 0.05 eV (root mean square; 6%). Against the RPA at the same structures, 36 barriers of defects with H were on average 12% lower in r²SCAN, and 7 to 8% in HSE06 and DD-PBE0, while HISS's scattered by 12%. For 24 of bare vacancies, the root mean square difference was 5% in HSE06 and DD-PBE0, 10% in r²SCAN and 14% in HISS. ", "lab_check": "We found no measured barrier or rate that is known to be this defect's, so these values are unchecked. Models of films' anneals and transistors' drift that were built on like calculations have missed their tests against measurements.", "cell": {"atoms": "In24 Ga24 Zn24 O96", "side_Å": 12.93, "film's_density_g/cm³": 5.84}, "site": "cell 2, site 100 (InGaZn), an O that was chosen at random, apart from its cell's others", "charges": [{"charge": "+2", "start": {"vacant_O_site_in_the_perfect_film": {"its_metals_(and_how_many_O_each_has)": "Ga at 1.93 Å (5 O), Zn at 1.98 Å (4 O), In at 2.09 Å (5 O)", "Bader_charge_e": -1.27, "electron's_potential_energy_over_the_mean_at_O_eV": -0.11}}, "search": "14 relaxations at neighbouring places, 32 NEBs and 29 saddles", "hops": [{"hop": "the vacancy moves", "saddles_on_the_way": 1, "film's_change": {"furthest_move": "O by 1.62 Å", "move_over_0.5_Å": "2 O and 1 Zn", "bonds_broken": "1 In–O and 1 Zn–O", "bonds_made": "1 In–O, 1 Ga–O and 1 Zn–O"}, "saddle": {"its_unstable_mode_moves_most": "O", "moving_O's_metals": "Zn at 1.86 Å (4 O), In at 2.04 Å (5 O)", "atoms_within_3.5_Å_of_the_moving_O_xyz": "O 0.00 0.00 0.00; Zn 1.44 -0.96 0.70; In -0.80 1.36 1.30; Ga 1.74 1.98 -0.85; O 0.74 2.70 0.51; In -1.68 -2.27 -1.06; O -0.40 -1.62 -2.53; In -2.27 1.35 -1.66; O -2.92 -0.56 -0.98; O 2.24 0.67 -2.14; O -1.25 0.04 2.98; O -2.68 1.79 0.47; O 2.20 -2.44 -0.41; O 2.98 -0.55 1.69", "imaginary_wavenumber_cm⁻¹": 127}, "end": {"metals_about_the_emptied_site": "In2Zn2"}, "end_over_the_start_eV": {"r²SCAN": 0.13, "HSE06": 0.12, "DD-PBE0": 0.14, "HISS": 0.23, "HSE06, relaxed": 0.12}, "barrier_eV": {"r²SCAN": 0.5, "HSE06": 0.53, "DD-PBE0": 0.55, "HISS": 0.63, "HSE06, relaxed": 0.53}, "barrier's_range_across_methods": {"eV": 0.13, "percent_of_their_mean": 23}, "zero-point_change_eV": -0.03, "rates": {"100 °C": {"prefactor_THz": 18.0, "log10_of_the_rate_per_second": {"r²SCAN": 6.5, "HSE06": 6.1, "DD-PBE0": 5.8, "HISS": 4.8, "HSE06, relaxed": 6.1}, "range_in_decades": 1.7}, "250 °C": {"prefactor_THz": 17.0, "log10_of_the_rate_per_second": {"r²SCAN": 8.4, "HSE06": 8.1, "DD-PBE0": 7.9, "HISS": 7.2, "HSE06, relaxed": 8.1}, "range_in_decades": 1.2}, "400 °C": {"prefactor_THz": 16.0, "log10_of_the_rate_per_second": {"r²SCAN": 9.5, "HSE06": 9.2, "DD-PBE0": 9.1, "HISS": 8.5, "HSE06, relaxed": 9.2}, "range_in_decades": 1.0}}}, {"hop": "the vacancy moves", "saddles_on_the_way": 2, "at_the_highest": "a rearrangement on the way", "film's_change": {"furthest_move": "O by 1.62 Å", "move_over_0.5_Å": "11 O, 3 Zn, 2 In and 1 Ga", "bonds_broken": "3 In–O, 3 Ga–O and 4 Zn–O", "bonds_made": "4 In–O, 1 Ga–O and 6 Zn–O"}, "saddle": {"its_unstable_mode_moves_most": "In", "moving_O's_metals": "Zn at 2.04 Å (5 O), In at 2.12 Å (5 O), In at 2.17 Å (5 O)", "atoms_within_3.5_Å_of_the_moving_O_xyz": "O 0.00 0.00 0.00; Zn 0.30 1.22 -1.61; In 1.63 -1.34 0.06; In -1.81 -0.79 0.89; Ga -0.78 -1.67 -1.96; In 1.09 2.24 1.39; O -0.97 -0.03 -2.73; O -1.74 -2.32 -0.56; O -0.93 2.61 1.10; O 1.12 -1.99 1.96; O 2.04 0.55 -2.20; O 1.72 2.48 -0.56; O 1.04 -2.14 -1.94; O -1.05 -0.42 2.88; O 1.52 0.93 2.84; Ga 0.74 -0.70 3.21; O 3.45 -0.45 -0.07", "imaginary_wavenumber_cm⁻¹": 74}, "end": {"metals_about_the_emptied_site": "In2Ga2"}, "end_over_the_start_eV": {"r²SCAN": 0.55, "HSE06": 0.53, "DD-PBE0": 0.52, "HISS": 0.41, "HSE06, relaxed": 0.52}, "barrier_eV": {"r²SCAN": 0.76, "HSE06": 0.82, "DD-PBE0": 0.83, "HISS": 0.9, "HSE06, relaxed": 0.81}, "barrier's_range_across_methods": {"eV": 0.14, "percent_of_their_mean": 17}, "zero-point_change_eV": -0.06, "other_saddles_that_slow_it": [{"over_r²SCAN's_highest_eV": {"r²SCAN": -0.07, "HSE06": -0.15, "DD-PBE0": -0.19, "HISS": -0.37}, "imaginary_wavenumber_cm⁻¹": 13, "zero-point_change_eV": 0.01, "prefactor_THz": {"100 °C": 4.7, "250 °C": 5.5, "400 °C": 5.9}}], "rates": {"100 °C": {"prefactor_THz": 170.0, "log10_of_the_rate_per_second": {"r²SCAN": 3.2, "HSE06": 3.1, "DD-PBE0": 2.9, "HISS": 2.1, "HSE06, relaxed": 3.1}, "range_in_decades": 1.1}, "250 °C": {"prefactor_THz": 150.0, "log10_of_the_rate_per_second": {"r²SCAN": 6.0, "HSE06": 6.0, "DD-PBE0": 6.0, "HISS": 5.5, "HSE06, relaxed": 6.0}, "range_in_decades": 0.6}, "400 °C": {"prefactor_THz": 140.0, "log10_of_the_rate_per_second": {"r²SCAN": 7.5, "HSE06": 7.6, "DD-PBE0": 7.6, "HISS": 7.4, "HSE06, relaxed": 7.6}, "range_in_decades": 0.2}}, "notes": ["Its rates count the other saddle given too, while the barrier and the prefactor beside them are those of r²SCAN's highest alone. A height over it is from single points at both saddles, as the search left them, with spin tested only at a narrow gap. Relaxed HSE06 takes HSE06's."]}, {"hop": "the vacancy moves", "saddles_on_the_way": 2, "at_the_highest": "a rearrangement on the way", "film's_change": {"furthest_move": "O by 3.44 Å", "move_over_0.5_Å": "7 O, 5 Zn, 1 In and 1 Ga", "bonds_broken": "3 In–O, 1 Ga–O and 6 Zn–O", "bonds_made": "3 In–O, 2 Ga–O and 7 Zn–O"}, "saddle": {"its_unstable_mode_moves_most": "O", "moving_O's_metals": "Zn at 1.85 Å (4 O), Zn at 1.97 Å (4 O), In at 2.12 Å (6 O)", "atoms_within_3.5_Å_of_the_moving_O_xyz": "O 0.00 0.00 0.00; Zn 1.77 0.53 0.01; Zn 0.15 -0.98 1.70; In -1.24 -0.52 -1.64; O 2.05 -1.33 1.61; O 2.59 -0.78 -1.22; In 1.57 -2.50 -0.34; O -2.27 -1.97 -0.35; O 0.39 -2.30 -2.01; O -0.97 1.93 2.19; O -1.45 -0.85 2.64; O -2.37 1.29 -1.59; O 0.01 0.24 -3.16; In -0.74 3.28 0.68; O 0.16 -3.25 1.11", "imaginary_wavenumber_cm⁻¹": 54}, "end": {"metals_about_the_emptied_site": "In2Zn"}, "end_over_the_start_eV": {"r²SCAN": -0.14, "HSE06": -0.1, "DD-PBE0": -0.08, "HISS": 0.05, "HSE06, relaxed": -0.13}, "barrier_eV": {"r²SCAN": 0.8, "HSE06": 0.8, "DD-PBE0": 0.8, "HISS": 0.8, "HSE06, relaxed": 0.8}, "barrier's_range_across_methods": {"eV": 0.0, "percent_of_their_mean": 1}, "zero-point_change_eV": 0.0, "rates": {"100 °C": {"prefactor_THz": 15.0, "log10_of_the_rate_per_second": {"r²SCAN": 2.4, "HSE06": 2.4, "DD-PBE0": 2.4, "HISS": 2.4, "HSE06, relaxed": 2.4}, "range_in_decades": 0.1}, "250 °C": {"prefactor_THz": 17.0, "log10_of_the_rate_per_second": {"r²SCAN": 5.5, "HSE06": 5.5, "DD-PBE0": 5.5, "HISS": 5.5, "HSE06, relaxed": 5.6}, "range_in_decades": 0.0}, "400 °C": {"prefactor_THz": 18.0, "log10_of_the_rate_per_second": {"r²SCAN": 7.3, "HSE06": 7.3, "DD-PBE0": 7.3, "HISS": 7.3, "HSE06, relaxed": 7.3}, "range_in_decades": 0.0}}}]}, {"charge": "0", "start": {"vacant_O_site_in_the_perfect_film": {"its_metals_(and_how_many_O_each_has)": "Ga at 1.93 Å (5 O), Zn at 1.98 Å (4 O), In at 2.09 Å (5 O)", "Bader_charge_e": -1.27, "electron's_potential_energy_over_the_mean_at_O_eV": -0.11}, "trapped_electrons": {"of_the_highest_filled_level": "In with 4 O has 22% (and gains 0.73 e), Zn with 3 O has 14% (and gains 0.30 e)", "closest_of_those_metals": "In–Zn at 2.76 Å, against 3.24 in the perfect film"}}, "search": "15 relaxations at neighbouring places, 16 NEBs and 18 saddles", "ionising": "It can give electrons to the conduction band. In r²SCAN the lowest such way found has its top 0.43 eV over the start. That is only an upper bound, and has no rate, since the band lies well over its true edge at this k-point. That way is lower than any hop that was found at this charge, so in r²SCAN it would probably ionise first.", "hops": [{"hop": "the vacancy moves", "saddles_on_the_way": 2, "at_the_highest": "a rearrangement on the way", "film's_change": {"furthest_move": "O by 2.51 Å", "move_over_0.5_Å": "1 O and 1 In", "bonds_broken": "4 In–O and 1 Ga–O", "bonds_made": "2 In–O and 1 Zn–O"}, "saddle": {"its_unstable_mode_moves_most": "O", "moving_O's_metals": "Ga at 1.84 Å (4 O), Zn at 1.94 Å (4 O), In at 2.28 Å (5 O)", "atoms_within_3.5_Å_of_the_moving_O_xyz": "O 0.00 0.00 0.00; Ga -0.01 1.74 0.57; Zn -0.27 -1.24 1.46; In 2.22 0.12 -0.51; O 1.76 1.70 1.23; In 0.19 1.33 -2.54; O -0.42 2.77 -0.90; O 0.56 -2.91 0.75; O -1.25 2.22 1.85; O -2.05 -2.13 -1.26; O 0.79 -0.85 3.03; O 3.05 -1.35 0.63", "imaginary_wavenumber_cm⁻¹": 56}, "end": {"trapped_electrons": {"of_the_highest_filled_level": "In with 3 O has 20% (and gains 0.67 e), In with 4 O has 16% (and gains 0.44 e)", "closest_of_those_metals": "In–In at 2.88 Å, against 3.45 in the perfect film"}, "metals_about_the_emptied_site": "In2Ga"}, "end_over_the_start_eV": {"r²SCAN": -0.4, "HSE06": -0.5, "DD-PBE0": -0.53, "HISS": -0.7, "HSE06, relaxed": -0.51}, "barrier_eV": {"r²SCAN": 0.77, "HSE06": 0.9, "DD-PBE0": 0.98, "HISS": 1.12, "HSE06, relaxed": 0.95}, "barrier's_range_across_methods": {"eV": 0.36, "percent_of_their_mean": 38}, "zero-point_change_eV": -0.01, "rates": {"100 °C": {"prefactor_THz": 39.0, "log10_of_the_rate_per_second": {"DD-PBE0": 0.3, "HISS": -1.6}, "range_in_decades": 1.9}, "250 °C": {"prefactor_THz": 41.0, "log10_of_the_rate_per_second": {"DD-PBE0": 4.1, "HISS": 2.8}, "range_in_decades": 1.3}, "400 °C": {"prefactor_THz": 42.0, "log10_of_the_rate_per_second": {"DD-PBE0": 6.2, "HISS": 5.2}, "range_in_decades": 1.0}}, "notes": ["At the saddle, in r²SCAN, HSE06 and relaxed HSE06, the highest filled level lies over the conduction edge or within 0.3 eV of it, so in a larger cell the band may take its electrons."]}]}], "note_on_the_runs": "A run of rough relaxations has up to four, with the time of all and the steps of the longest.", "run_times": ["rough r²SCAN relaxations of a search, in our DFT code, 8 runs (167 atoms): 103 to 348 s each on 8 vCPUs (AMD EPYC, Intel Xeon).", "rough r²SCAN bands, with their saddles and descents, in our DFT code, 48 runs (167 atoms): 94 to 1,227 s each on 8 vCPUs (AMD EPYC, Intel Xeon).", "r²SCAN saddle search and single point, in our DFT code, 5 runs (167 atoms): 229 to 590 s each on 8 vCPUs (AMD EPYC).", "single points in HSE06, DD-PBE0, HISS, with the search for lower states, in our DFT code, 6 runs (167 atoms): 40 to 93 s each on one H200.", "HSE06 saddle search and single point, in our DFT code, 2 runs (167 atoms): 32 to 35 s each on one H100.", "r²SCAN relaxation and single point, in our DFT code, 4 runs (167 atoms): 213 to 319 s each on 8 vCPUs (AMD EPYC, Intel Xeon).", "single points in HSE06, DD-PBE0, HISS, with the search for lower states, in our DFT code, 2 runs (167 atoms): 45 to 50 s each on one H100.", "HSE06 relaxation and single point, in our DFT code, 3 runs (167 atoms): 20 to 23 s each on one H200.", "the whole cell's rough r²SCAN force constants, by finite differences, in our DFT code, 6 runs (167 atoms): 155 to 179 s each on one H200.", "HSE06 saddle search and single point, in our DFT code, 2 runs (167 atoms): 29 to 33 s each on one H200.", "HSE06 relaxation and single point, in our DFT code (167 atoms): 28 s on one H100.", "the whole cell's rough r²SCAN force constants, by finite differences, in our DFT code (167 atoms): 204 s on one H100.", "single points in r²SCAN, HSE06, DD-PBE0, HISS, with the search for lower states, in our DFT code, 2 runs (167 atoms): 47 to 48 s each on one H100."]}